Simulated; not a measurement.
{"reaction": "SiH2I2 + H → SiH2I + HI", "what": "Abstraction in the gas: H takes I from Si.", "about": "One reaction of two uncharged molecules in the gas. The first is a precursor for atomic layer or chemical vapour deposition, a fragment of one or the product of its earlier exchanges, and the other a co-reactant, etchant, by-product or radical that it may meet. Such reactions run where doses overlap, and are only analogues of those on a surface. The reaction was listed by rule, so the same pair may react faster in another way, and its molecules may never have been made. Each is taken as a monomer, though some, such as BH3 and many of Al's, dimerise. Formulas show which atoms are joined, and no multiple bonds.", "method": {"program": "PySCF 2.15.1, in Gaussian basis sets with density fitting. Elements beyond Kr have scalar-relativistic core potentials, and lighter ones no relativity.", "search": "The learned potential OrbMol-v2 searched each molecule's shapes, conformers and spins. It sought the path from random guesses with the bonds half made, and by drawing the free molecules together, and followed each saddle down on both sides. Isomers of one complex are taken to interconvert freely.", "structures": "The lowest few forms of each molecule and the lowest path's saddles were relaxed in ωB97X-D3(BJ), in def2-TZVP with def2-SVP on C and H. So were that path's intermediates, and the reactants' complex and the deepest one where the potential binds them by over 34 kJ/mol, in one whole spin. That functional also gave the harmonic vibrations (by finite differences), the dipoles, the Mayer bond orders and the Hirshfeld charges, whose free atoms are spherical, spin-restricted Hartree–Fock ones.", "energies": "Single points on those structures in def2-TZVPD, with no counterpoise correction. ωB97M-V is the main method, and each molecule has the spin that is lowest in it. Open shells are unrestricted, and so is a singlet saddle, pair's complex or molecule with a partly filled d shell, where ωB97X-D3(BJ) finds that lower. Those states were tested for stability only in that functional, from which the others start. The d⁰ molecules of Cr, Ru and Os were tested too, unless a doubt says otherwise, but are taken as open shells only where all four functionals prefer that by 8 kJ/mol or more, since exact exchange favours it. Other singlet molecules are restricted and untested. r²SCAN has no exact exchange, and usually puts barriers too low. Spin–orbit coupling is left out, but for the levels of free O, OH and halogen atoms, which are from separate first-order PBE0 runs in our DFT code.", "CCSD(T)": "On restricted Hartree–Fock orbitals with a frozen core, in def2-TZVPP, plus MP2's change on going to def2-QZVPP. It isn't extrapolated to a complete basis. Transition metals' outer s and p shells, and the d shells of Ga to Br and In to I, are correlated in these valence bases with no counterpoise correction, which overbinds their saddles and complexes (by up to 26 kJ/mol, or 39%, in a few tests in MP2).", "thermal_terms": "Ideal gases at 1 bar, of rigid rotors with unscaled harmonic vibrations, each in one conformer. The entropy of modes under about 100 cm⁻¹ is damped by Grimme's formula. All the methods share these terms.", "rates": "Transition-state theory from the free reactants over each saddle, with Eckart's tunnelling. That is in series with their meeting, as hard spheres 5 Å across, and with the products' parting, by detailed balance with such a meeting (or for a single product, with its falling apart at kT/h). They're forward rates, in the limit of high pressure, with any complex in a steady state. An error of 10 kJ/mol changes one eightfold at 300 °C. The shared entropies' error can be tenfold too, and isn't in the spread."}, "known_errors": ["Against measurements on small molecules, ωB97M-V missed three of our five marks. Its reaction enthalpies are off by 7 kJ/mol on average (8%) in 27 cases with no transition metal, which passed, and by 20 (24%) in 14 with one, which missed. Its 16 rates of abstraction are off threefold on average, which passed. Its 12 other rates are off twentyfold, and their changes between like cases by 106%, which missed. The worst are its only two of transition metals: Ti(NMe2)4 with NH3 is ten million times too slow, for no known reason, and Fe(CO)4 with H2, which changes spin, 20,000 times too fast. Its 20 activation energies are off by 7 kJ/mol (42%), which missed. In that order CCSD(T), which lacks that Ti case, is off by 6%, 16%, elevenfold, eightfold and 21%. Four more cases have no calculated rate. Nearly all the rates are of silanes and germanes, and none is of Mo, W, Ru, Rh or Ir, nor of an exchange between centres, a silylation, an addition to an oxo or a transfer of O.", "In 47 random cases with a rate, most of them small, a separate search from other random starts gave one over ten times higher in 1 (2%), by 300,000 times, and over ten times lower in 2.", "DFT refines only the potential's lowest saddle for a stage, unless that fails. "], "molecules": {"SiH2I2": {"spin": "singlet", "reacting_bonds": ["Si–I 2.41 Å, order 1.18"], "charges_e": ["Si +0.24"], "dipole_D": 0.84, "symmetry_number": 2}, "H": {"spin": "doublet", "dipole_D": 0.0, "symmetry_number": 1}, "SiH2I": {"spin": "doublet", "dipole_D": 0.9, "symmetry_number": 1}, "HI": {"spin": "singlet", "reacting_bonds": ["H–I 1.61 Å, order 0.99"], "dipole_D": 0.51, "symmetry_number": 1}}, "reaction_enthalpy_at_298_K_kJ_mol": {"ωB97M-V": 8.4, "PW6B95-D3(BJ)": 4.6, "PBE0-D3(BJ)": 8.1, "r²SCAN-D4": -3.3, "CCSD(T)": 4.9, "range": "11.7 kJ/mol, of values near zero", "signs": "differ"}, "of_which_zero_point_kJ_mol": 6.2, "reaction_entropy_at_298_K_J_mol_K": 49.1, "ωB97M-V_reaction_free_energy_at_1_bar_kJ_mol": {"100 °C": -10.1, "200 °C": -15.0, "300 °C": -19.7, "400 °C": -24.2}, "paths": [{"whole_spin": "doublet", "tries": 216, "path": "The lowest found. A lower one may exist.", "stages": [{"saddle_between": "the reactants' complex and the products' complex, by descents in DFT", "imaginary_mode_cm-1": "220i", "enthalpy_over_the_free_reactants_at_298_K_kJ_mol": {"ωB97M-V": 22.7, "PW6B95-D3(BJ)": 6.8, "PBE0-D3(BJ)": 4.0, "r²SCAN-D4": -9.7, "CCSD(T)": 16.0, "range": "32.4 kJ/mol, 274% of their mean size", "signs": "differ"}, "of_which_zero_point_kJ_mol": 3.4, "entropy_at_298_K_J_mol_K": -85.0, "parting": ["Si–I 2.58 Å, order 0.84"], "forming": ["H–I 1.86 Å, order 0.55"], "charge_on_the_first_reactants_atoms_e": 0.0, "spin_on_them": 0.58, "structure_Å": "I 0.00 0.00 0.00; Si -0.03 0.14 -2.58; H -1.44 0.14 -3.01; H 0.68 -1.05 -3.10; I 1.06 2.14 -3.37; H -0.29 -0.64 1.72"}]}], "rates": {"°C": [100, 200, 300, 400], "log10_rate_constant_cm3_per_molecule_and_s": {"ωB97M-V": [-14.0, -13.2, -12.7, -12.2], "PW6B95-D3(BJ)": [-11.8, -11.5, -11.2, -11.0], "PBE0-D3(BJ)": [-11.4, -11.2, -11.0, -10.8], "r²SCAN-D4": [-9.6, -9.7, -9.7, -9.8], "CCSD(T)": [-13.1, -12.5, -12.0, -11.7], "range": [4.4, 3.5, 3.0, 2.4]}, "ωB97M-V_log10_chance_per_collision": [-5.4, -4.6, -4.1, -3.7], "ωB97M-V_limited_at_300_°C_by": "a saddle", "ωB97M-V_tunnelling_factor_at_the_highest_saddle": [1.0, 1.0, 1.0, 1.0]}, "run_times": ["search over shapes, conformers and spins, with the learned potential OrbMol-v2, 3 runs (2 to 5 atoms): 7 to 13 s each on 4 vCPUs (AMD EPYC, Intel Xeon).", "ωB97X-D3(BJ) relaxations and vibrations, and single points in four functionals, in PySCF, 4 runs (1 to 5 atoms): 3 to 118 s each on 4 vCPUs (AMD EPYC, Intel Xeon).", "search for a reaction's path, with the learned potential OrbMol-v2, 2 runs (6 atoms): 69 to 188 s each on 16 vCPUs (AMD EPYC, Intel Xeon).", "ωB97X-D3(BJ) saddle search and vibrations, and single points in four functionals, in PySCF (6 atoms): 1,615 s on 4 vCPUs (AMD EPYC).", "CCSD(T) in a triple-zeta basis, and MP2 in that and a quadruple-zeta one, in PySCF, 2 runs (5 to 6 atoms): 122 to 913 s each on 8 vCPUs (AMD EPYC).", "CCSD(T) in a triple-zeta basis, and MP2 in that and a quadruple-zeta one, in PySCF, 3 runs (1 to 4 atoms): 2 to 97 s each on 4 vCPUs (AMD EPYC, Intel Xeon)."]}